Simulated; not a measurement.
{"film": "amorphous In–Ga–Zn oxide (In:Ga:Zn = 5:1:3)", "defect": "one added F", "method": "Plane-wave PAW DFT in our DFT code, at the one k-point (¼, ¼, ¼) and at the film's own fixed lattice. r²SCAN found the structures, with the middle of a smooth cutoff at 330 eV in the searches and then at 540 eV. HSE06, DD-PBE0 and HISS are single points at those structures, at 510 eV. DD-PBE0 has 1/ε∞ = 0.255 of exact exchange, by the film's calculated ε∞, and HISS is a double range-separated hybrid. An even number of electrons was relaxed without spin, and then tested for a lower magnetic state in r²SCAN, but not in the hybrids. \"HSE06, relaxed\" is no single point, but has each structure converged again in HSE06. At each charge DFT relaxed starting structures about the site. Where a first round of those gave a form of the wanted sort, with an even number of electrons, a learned potential proposed more. The lowest form of that sort was taken, which needn't be the lowest in the cell. Where hops were searched, it then settled, step by step, into any lower minimum that it reaches with its charge kept, either over less than 0.2 eV or, if that minimum is no hop away, by a way no higher than its lowest hop. The film wasn't annealed about it. Only the ion F⁻ was searched, between the film's atoms or in the place of an O that it pushes out. The first starts lay within about 3.5 Å of the chosen O, and were followed wherever they relaxed to. A hop moves the defect by over 1.5 Å, or changes which anions are bonded to each other. It keeps its charge all the way, and in r²SCAN has a barrier back of at least 0.15 eV. Ways on which the charge leaves for a band weren't aimed at, and don't count. A move of under 2.5 Å counts only if the ion both loses a metal and gains one. Changing places with an O was hardly searched. A hop may only cross the void that it's in, and leaving that can take several times as much, so the lowest doesn't show how mobile it is. A hop's barrier is r²SCAN's highest saddle over the start, with no zero-point energy or correction for images. Where it has several, those within 0.1 eV of that one were tested too, and some lower ones, as where its prefactor is large. Its rate adds the waiting time over any of them that lengthens the wait by a quarter or more in some method. An untested one may still be the slowest. A rate is along that one way, and counts no time in any minimum but the start. A hop's end may fall further. A single hop may be undone, so these aren't the activation energies of diffusion. Rates are from harmonic transition-state theory with quantum modes and no thermal expansion, times Skodje and Truhlar's tunnelling factor for a parabolic barrier. A prefactor is one saddle's rate divided by exp(−barrier/kT), so it includes the zero-point energy, which the barrier leaves out. Every method's rate has r²SCAN's prefactor, in which any other mode within 15 cm⁻¹ of zero counts as 15. A hop is a site's lowest of its sort in r²SCAN, even where the defect would sooner ionise. A site has no value where none of that sort was converged, and may have none where its search suggests a lower one, so those that have one needn't be typical. Nor has it one in a method in which the hop is shallow, with a filled level at its start or a counted saddle over the conduction edge or within 0.3 eV of it. Of a site's hops that end with the same sort of bonds among anions, only the lowest counts, and none does where a lower way was left unjoined. Two sites that lead to one form and hop count once. Each quantity is over the sites that have it in all the methods shown, if there are at least four, and a method that lacks over a fifth of its sites isn't shown. Any groups are by the metals about the defect's anion at the start.", "film's_making": "The film is modelled by 6 cubic, periodic and stoichiometric cells of 168 atoms, with no surface and no hydrogen of their own. A learned potential cooled each from a melt, at 10 K/ps from 1,900 to 700 K, at no pressure. 2 more of this film's cells were dropped for beginning to crystallise. r²SCAN relaxed the cells to zero pressure, though a cube keeps a shear stress of about 1 GPa, and aged them: it put a vacancy (neutral, and +2) or a proton at each O, or a hydride beside each metal atom, relaxed, undid that and relaxed again, and kept any form that was over 0.04 eV lower with no O–O or metal–metal bond. A wider search can still find lower ones. A sputtered or ALD film isn't made so, and its structure may differ.", "known_errors": {"hops": "At 14 sites of seven such defects in two compositions, r²SCAN's search was repeated with about twice the starts and paths. Two, of F and Cl in an O's place, found lower starts and hadn't ended. Of the others' 14 lowest barriers, eight stayed within 0.05 eV, and six fell, by 3 to 23%, so a lower hop is often missed. Converged again in cells four times as large, in r²SCAN at the lower cutoff, 13 barriers moved by 0.06 eV (root mean square; 4% of their mean), and one of them by about 20%. Another, which moves 26 atoms, didn't converge there. At the same structures, 94 r²SCAN barriers, none of them O₂'s, differed in VASP by 0.05 eV (root mean square; 4% of their mean), and the oxide ion's by 9%. Against the RPA at the same structures, 131 barriers of F, Cl, N₂ and the oxide ion differed by 8% in r²SCAN, 4% in HSE06, 5% in DD-PBE0 and 14% in HISS (root mean squares, over their mean of 1.3 eV). These defects' prefactors weren't tested, and nor was the harmonic approximation."}, "lab_check": {"hops": "We know of no measured barrier or rate that is surely this defect's, so these values are unchecked."}, "density_g/cm³": 6.31, "sites": "12 in 6 cells, each an O that was chosen at random, apart from its cell's others", "sites_at_which_a_hop_was_found,_by_charge": {"−1": 12}, "the barrier of the lowest hop found at charge −1 (F moves to another place), in eV": {"sites": 10, "mean": {"r²SCAN": 0.93, "HSE06": 0.96, "DD-PBE0": 0.97, "HISS": 1.07, "HSE06, relaxed": 0.97}, "standard_deviation": {"r²SCAN": 0.31, "HSE06": 0.35, "DD-PBE0": 0.36, "HISS": 0.44, "HSE06, relaxed": 0.36}, "least": {"r²SCAN": 0.54, "HSE06": 0.58, "DD-PBE0": 0.58, "HISS": 0.55, "HSE06, relaxed": 0.59}, "most": {"r²SCAN": 1.66, "HSE06": 1.79, "DD-PBE0": 1.8, "HISS": 2.02, "HSE06, relaxed": 1.79}}, "log10 of the rate per second of the lowest hop found at charge −1 (F moves to another place), at 100 °C": {"sites": 10, "mean": {"r²SCAN": 0.6, "HSE06": 0.2, "DD-PBE0": 0.1, "HISS": -1.3, "HSE06, relaxed": 0.1}, "standard_deviation": {"r²SCAN": 4.0, "HSE06": 4.5, "DD-PBE0": 4.5, "HISS": 5.5, "HSE06, relaxed": 4.5}}, "log10 of the rate per second of the lowest hop found at charge −1 (F moves to another place), at 250 °C": {"sites": 10, "mean": {"r²SCAN": 4.2, "HSE06": 3.9, "DD-PBE0": 3.8, "HISS": 2.8, "HSE06, relaxed": 3.8}, "standard_deviation": {"r²SCAN": 2.9, "HSE06": 3.2, "DD-PBE0": 3.2, "HISS": 3.9, "HSE06, relaxed": 3.1}}, "log10 of the rate per second of the lowest hop found at charge −1 (F moves to another place), at 400 °C": {"sites": 10, "mean": {"r²SCAN": 6.1, "HSE06": 5.9, "DD-PBE0": 5.9, "HISS": 5.1, "HSE06, relaxed": 5.9}, "standard_deviation": {"r²SCAN": 2.2, "HSE06": 2.4, "DD-PBE0": 2.4, "HISS": 3.0, "HSE06, relaxed": 2.4}}}